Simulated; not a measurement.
{"material": "Cmcm BaPdS₂(010) on P4₂/mnm ZnF₂(101)", "family": "junctions of semiconductors and insulators", "design": {"substrate": "ZnF2", "film": "BaPdS2", "fit": 1}, "method": "One abrupt interface between two stoichiometric slabs in vacuum, at 0 K, with the film strained to the substrate. Indices are on the axes of each space group's standard setting. Each crystal was relaxed beforehand in r²SCAN+rVV10 in VASP. The learned potential PET-MAD ranked its faces and endings, and with D3 chose the arrangement, and but for magnetic metals and some other magnets set the film's thinning and inner displacements and each slab's far face, which DFT holds as they are. r²SCAN+rVV10 in our DFT code (PAW, 480 eV, dipole correction) relaxed up to 6 Å on each side of the interface, and the same atoms of each slab alone, for up to three pairs of endings. The values are those of the pair with the highest work of separation less the cost of its two cuts, which is the potential's less what the bare slabs gain in DFT. Band edges are those of the unstrained bulk crystals in HSE06, plus any spin–orbit shift from r²SCAN in VASP, lined up by the atoms' potentials in each slab's middle, and followed to the interface along any field there.", "check_against_measurements": {"summary": "The valence offsets were compared with published measurements on 103 pairs, whatever face was measured, and the conduction offsets on 40, many of them derived from measured gaps. They were 0.91 and 0.93 eV off (root mean square). Half of the valence offsets were within 0.38 eV, but 19 missed by over 1 eV, and the worst by 3.9 eV. Sorted afterwards, those with a face that is said to be made neutral by a partly filled plane, or with a warning of a field, did no better than predicting no change, and those with a gap of over 6 eV were about 1.2 eV off. The work and the dipole are unchecked. About a fifth of the library was added after this comparison: most of its magnets, ordered alloys and semimetals, every crystal of over 24 atoms, and those with Pr, Nd or a noble gas.", "properties": {"valence offset": {"bar": "missed, with a mean error in a change of 0.92 eV, against a bar of 0.35 and 1.76 for predicting no change", "least_change_taken_as_resolved": "0.95 eV"}, "conduction offset": {"bar": "missed, with a mean error in a change of 0.70 eV, against a bar of 0.35 and 1.42 for predicting no change", "least_change_taken_as_resolved": "0.95 eV"}}}, "warnings": ["Nothing tests how far the two crystals would react in time, or whether this interface could be grown. Other faces, endings or oxygen contents can give very different values."], "substrate": {"formula": "ZnF2", "space_group": "P4_2/mnm", "lattice_lengths_A": [4.683, 4.683, 3.132], "face": "(101)", "cells_in_the_ending": 1, "outer_planes_before_relaxing": "F₂, Zn₂ at 0.8 Å, F₂ at 1.6 Å, F₂ at 2.6 Å", "on_the_relaxed_bare_face": "each element's outermost atom lies at a depth of 0.0 Å for F and 0.8 Å for Zn", "hse06_gap_eV": 6.15, "r2scan_rvv10_gap_without_spin_orbit_coupling_eV": 4.2, "spin_orbit_coupling_included": true, "bare_ionisation_energy_eV": 9.84, "bare_electron_affinity_eV": 3.69}, "film": {"formula": "BaPdS2", "space_group": "Cmcm", "lattice_lengths_A": [6.777, 10.667, 5.605], "face": "(010)", "cells_in_the_ending": 1, "outer_planes_before_relaxing": "Ba, S₂ at 0.6 Å, Pd₂ at 1.6 Å, S₂ at 2.6 Å", "on_the_relaxed_bare_face": "each element's outermost atom lies at a depth of 0.0 Å for Ba, 0.4 Å for S and 1.4 Å for Pd", "note": "The lattice lengths are the unstrained crystal's, and the bare levels the strained film's.", "hse06_gap_eV": 1.2, "r2scan_rvv10_gap_without_spin_orbit_coupling_eV": 0.33, "spin_orbit_coupling_included": true, "bare_ionisation_energy_eV": 4.2, "bare_electron_affinity_eV": 3.0}, "fit": "2 cells of BaPdS₂(010) on 3 of ZnF₂(101), with [001] along [10-1], in 79.1 Å² and 206 atoms; the film is strained by +3.6% and +0.5% in the plane and −1.3% along its normal", "values": {"valence_offset_eV": 3.89, "conduction_offset_eV": -1.06, "work_of_separation_J_per_m2": 0.62, "shortest_distance_across_A": 2.41, "interface_dipole_eV": -1.75, "alignment": "straddling (type I), with the lower conduction edge in BaPdS₂ and the higher valence edge in BaPdS₂"}, "standard_errors": {}, "definitions": {"valence_offset_eV": "The film's valence edge less the substrate's.", "conduction_offset_eV": "The film's conduction edge less the substrate's.", "work_of_separation_J_per_m2": "The energy to part the interface into two relaxed slabs, with the film still strained.", "shortest_distance_across_A": "The shortest distance between an atom of the substrate and one of the film.", "interface_dipole_eV": "How far joining raises the film's levels against the substrate's, from where a common vacuum level puts them."}, "search": ["the learned potential PET-MAD, with D3's dispersion, relaxed 32 placings, and has a work of separation of 0.73 J/m² for this one", "ZnF₂ ends, before relaxing and in one cell of its face, in F₂, Zn₂ at 0.8 Å, F₂ at 1.6 Å, F₂ at 2.6 Å", "BaPdS₂ ends, before relaxing and in one cell of its face, in Ba, S₂ at 0.6 Å, Pd₂ at 1.6 Å, S₂ at 2.6 Å"], "other_endings": [], "bonding": "shortest distance across 2.41 Å (S–Zn, the film's atom first); contacts within 1.17 times their covalent radii and 0.7 Å of both atoms' shortest: S–Zn 2.5 per nm² at 2.41–2.48 Å, Ba–F 5.1 per nm² at 2.58–2.73 Å, Ba–Zn 1.3 per nm² at 3.18 Å", "structure": {"cell_A": [[0.0, 5.634, 0.0], [-14.049, 0.0, 0.0], [0.0, 0.0, 56.0]], "symbols": "F F Zn Zn F F F F Zn Zn F F F F Zn Zn F F F F Zn Zn F F F F Zn Zn F F F F Zn Zn F F F F Zn Zn F F F F Zn Zn F F F F Zn Zn F F F F Zn Zn F F F F Zn Zn F F F F Zn Zn F F F F Zn Zn F F F F Zn Zn F F F F Zn Zn F F F F Zn Zn F F F F Zn Zn F F F F Zn Zn F F F F Zn Zn F F F F Zn Zn F F F F Zn Zn F F Ba S S Pd Pd S S Ba Ba S S Pd Pd S S Ba Ba S S Pd Pd S S Ba Ba S S Pd Pd S S Ba Ba S S Pd Pd S S Ba Ba S S Pd Pd S S Ba Ba S S Pd Pd S S Ba Ba S S Pd Pd S S Ba Ba S S Pd Pd S S Ba Ba S S Pd Pd S S Ba", "substrate_atoms": 126, "positions_from_the_learned_potential_A": [[-7.97, 3.61, 6.53], [-8.43, 0.8, 6.53], [-9.22, 4.87, 7.32], [-7.17, 2.05, 7.32], [-6.1, 0.37, 7.99], [-5.61, 3.18, 7.99], [-7.94, 1.88, 9.16], [-8.45, 4.7, 9.16], [-9.4, 3.05, 9.86], [-6.99, 0.24, 9.86], [-6.11, 4.24, 10.65], [-5.6, 1.42, 10.65], [-7.95, 0.15, 11.68], [-8.44, 2.97, 11.68], [-9.37, 1.33, 12.47], [-7.02, 4.15, 12.47], [-6.1, 2.51, 13.26], [-5.61, 5.33, 13.26], [-7.95, 4.04, 14.29], [-8.44, 1.23, 14.29], [-9.37, 5.22, 15.07], [-7.02, 2.41, 15.07], [-6.1, 0.77, 15.86], [-5.61, 3.59, 15.86], [-7.95, 2.3, 16.89], [-8.44, 5.12, 16.89], [-9.37, 3.48, 17.68], [-7.02, 0.67, 17.68], [-6.1, 4.66, 18.47], [-5.61, 1.84, 18.47], [-7.94, 0.61, 19.51], [-8.48, 3.45, 19.53], [-9.35, 1.78, 20.24], [-7.03, 4.63, 20.27], [-6.13, 2.92, 20.83], [-5.67, 0.11, 21.17], [-7.95, 4.38, 22.16], [-8.45, 1.62, 22.1], [-9.46, 5.53, 22.7], [-6.77, 2.66, 22.61], [-6.38, 1.15, 23.69], [-5.65, 3.84, 23.61], [-3.29, 3.61, 6.53], [-3.74, 0.8, 6.53], [-4.54, 4.87, 7.32], [-2.49, 2.05, 7.32], [-1.41, 0.37, 7.99], [-0.93, 3.18, 7.99], [-3.26, 1.88, 9.16], [-3.77, 4.7, 9.16], [-4.72, 3.05, 9.86], [-2.31, 0.24, 9.86], [-1.42, 4.24, 10.65], [-0.92, 1.42, 10.65], [-3.26, 0.15, 11.68], [-3.76, 2.97, 11.68], [-4.68, 1.33, 12.47], [-2.34, 4.15, 12.47], [-1.42, 2.51, 13.26], [-0.92, 5.33, 13.26], [-3.26, 4.04, 14.29], [-3.76, 1.23, 14.29], [-4.68, 5.22, 15.07], [-2.34, 2.41, 15.07], [-1.42, 0.77, 15.86], [-0.92, 3.59, 15.86], [-3.26, 2.3, 16.89], [-3.76, 5.12, 16.89], [-4.68, 3.48, 17.68], [-2.34, 0.67, 17.68], [-1.42, 4.66, 18.47], [-0.92, 1.84, 18.47], [-3.22, 0.61, 19.55], [-3.77, 3.35, 19.54], [-4.72, 1.64, 20.26], [-2.37, 4.6, 20.27], [-1.42, 2.91, 20.9], [-0.9, 0.06, 21.18], [-3.37, 4.49, 22.11], [-4.03, 1.65, 22.27], [-4.84, 5.57, 23.28], [-2.47, 2.74, 22.49], [-1.66, 1.24, 23.52], [-1.2, 3.91, 23.52], [-12.65, 3.61, 6.53], [-13.11, 0.8, 6.53], [-13.91, 4.87, 7.32], [-11.85, 2.05, 7.32], [-10.78, 0.37, 7.99], [-10.29, 3.18, 7.99], [-12.62, 1.88, 9.16], [-13.13, 4.7, 9.16], [-0.04, 3.05, 9.86], [-11.67, 0.24, 9.86], [-10.79, 4.24, 10.65], [-10.28, 1.42, 10.65], [-12.63, 0.15, 11.68], [-13.13, 2.97, 11.68], [0.0, 1.33, 12.47], [-11.71, 4.15, 12.47], [-10.78, 2.51, 13.26], [-10.29, 5.33, 13.26], [-12.63, 4.04, 14.29], [-13.13, 1.23, 14.29], [0.0, 5.22, 15.07], [-11.71, 2.41, 15.07], [-10.78, 0.77, 15.86], [-10.29, 3.59, 15.86], [-12.63, 2.3, 16.89], [-13.13, 5.12, 16.89], [0.0, 3.48, 17.68], [-11.71, 0.67, 17.68], [-10.78, 4.66, 18.47], [-10.29, 1.84, 18.47], [-12.64, 0.55, 19.53], [-13.15, 3.32, 19.56], [-0.02, 1.64, 20.3], [-11.77, 4.54, 20.25], [-10.8, 2.95, 21.02], [-10.37, 0.15, 20.99], [-12.64, 4.43, 22.31], [-13.17, 1.6, 22.33], [-0.1, 5.57, 23.17], [-11.65, 2.75, 22.78], [-10.55, 1.31, 23.59], [-10.21, 3.95, 23.59], [-1.99, 5.46, 49.47], [-3.87, 2.65, 49.13], [-0.12, 2.64, 49.13], [-5.5, 1.24, 48.12], [-5.51, 4.05, 48.12], [-0.12, 5.46, 47.07], [-3.86, 5.46, 47.08], [-1.99, 2.64, 46.47], [-5.5, 5.46, 44.4], [-0.35, 2.63, 43.8], [-3.63, 2.66, 43.8], [-1.99, 1.23, 42.81], [-1.99, 4.05, 42.8], [-3.63, 5.48, 41.81], [-0.35, 5.45, 41.81], [-5.5, 2.64, 41.21], [-1.99, 5.46, 39.14], [-3.86, 2.63, 38.54], [-0.12, 2.66, 38.54], [-5.5, 1.23, 37.55], [-5.5, 4.05, 37.54], [-0.12, 5.48, 36.55], [-3.86, 5.45, 36.55], [-1.99, 2.64, 35.95], [-5.5, 5.46, 33.87], [-0.35, 2.63, 33.28], [-3.63, 2.66, 33.28], [-1.99, 1.23, 32.29], [-1.99, 4.05, 32.28], [-3.63, 5.48, 31.29], [-0.35, 5.45, 31.29], [-5.5, 2.64, 30.69], [-2.01, 5.47, 28.55], [-3.88, 2.6, 28.02], [-0.15, 2.68, 28.09], [-5.55, 1.18, 26.98], [-5.54, 4.0, 26.96], [-14.03, 5.51, 25.8], [-4.0, 5.47, 25.74], [-1.92, 2.66, 25.63], [-9.01, 5.46, 49.47], [-10.89, 2.65, 49.13], [-7.15, 2.64, 49.13], [-12.53, 1.24, 48.12], [-12.53, 4.05, 48.12], [-7.14, 5.46, 47.07], [-10.89, 5.46, 47.08], [-9.01, 2.64, 46.47], [-12.53, 5.46, 44.4], [-7.37, 2.63, 43.8], [-10.66, 2.66, 43.8], [-9.01, 1.23, 42.81], [-9.01, 4.05, 42.8], [-10.65, 5.48, 41.81], [-7.37, 5.45, 41.81], [-12.52, 2.64, 41.21], [-9.01, 5.46, 39.14], [-10.88, 2.63, 38.54], [-7.14, 2.66, 38.54], [-12.52, 1.23, 37.55], [-12.53, 4.05, 37.54], [-7.14, 5.48, 36.55], [-10.89, 5.45, 36.55], [-9.01, 2.64, 35.95], [-12.53, 5.46, 33.87], [-7.37, 2.63, 33.28], [-10.66, 2.66, 33.28], [-9.01, 1.23, 32.29], [-9.01, 4.05, 32.28], [-10.65, 5.48, 31.29], [-7.37, 5.45, 31.29], [-12.52, 2.64, 30.69], [-9.02, 5.4, 28.66], [-10.88, 2.67, 28.02], [-7.13, 2.6, 28.04], [-12.51, 1.27, 27.02], [-12.52, 4.07, 27.01], [-7.21, 5.37, 26.15], [-10.91, 5.48, 26.18], [-8.95, 2.54, 25.42]], "relaxed_positions_A": [[-7.97, 3.61, 6.53], [-8.43, 0.8, 6.53], [-9.22, 4.87, 7.32], [-7.17, 2.05, 7.32], [-6.1, 0.37, 7.99], [-5.61, 3.18, 7.99], [-7.94, 1.88, 9.16], [-8.45, 4.7, 9.16], [-9.4, 3.05, 9.86], [-6.99, 0.24, 9.86], [-6.11, 4.24, 10.65], [-5.6, 1.42, 10.65], [-7.95, 0.15, 11.68], [-8.44, 2.97, 11.68], [-9.37, 1.33, 12.47], [-7.02, 4.15, 12.47], [-6.1, 2.51, 13.26], [-5.61, 5.33, 13.26], [-7.95, 4.04, 14.29], [-8.44, 1.23, 14.29], [-9.37, 5.22, 15.07], [-7.02, 2.41, 15.07], [-6.1, 0.77, 15.86], [-5.61, 3.59, 15.86], [-7.95, 2.3, 16.89], [-8.44, 5.12, 16.89], [-9.37, 3.48, 17.68], [-7.02, 0.67, 17.68], [-6.1, 4.66, 18.47], [-5.61, 1.84, 18.47], [-7.98, 0.61, 19.47], [-8.48, 3.45, 19.5], [-9.35, 1.8, 20.26], [-7.04, 4.65, 20.28], [-6.14, 2.94, 20.8], [-5.69, 0.15, 21.09], [-7.97, 4.39, 22.13], [-8.44, 1.63, 22.08], [-9.46, 5.54, 22.73], [-6.76, 2.68, 22.6], [-6.34, 1.17, 23.65], [-5.63, 3.87, 23.53], [-3.29, 3.61, 6.53], [-3.74, 0.8, 6.53], [-4.54, 4.87, 7.32], [-2.49, 2.05, 7.32], [-1.41, 0.37, 7.99], [-0.93, 3.18, 7.99], [-3.26, 1.88, 9.16], [-3.77, 4.7, 9.16], [-4.72, 3.05, 9.86], [-2.31, 0.24, 9.86], [-1.42, 4.24, 10.65], [-0.92, 1.42, 10.65], [-3.26, 0.15, 11.68], [-3.76, 2.97, 11.68], [-4.68, 1.33, 12.47], [-2.34, 4.15, 12.47], [-1.42, 2.51, 13.26], [-0.92, 5.33, 13.26], [-3.26, 4.04, 14.29], [-3.76, 1.23, 14.29], [-4.68, 5.22, 15.07], [-2.34, 2.41, 15.07], [-1.42, 0.77, 15.86], [-0.92, 3.59, 15.86], [-3.26, 2.3, 16.89], [-3.76, 5.12, 16.89], [-4.68, 3.48, 17.68], [-2.34, 0.67, 17.68], [-1.42, 4.66, 18.47], [-0.92, 1.84, 18.47], [-3.23, 0.61, 19.51], [-3.76, 3.37, 19.51], [-4.71, 1.67, 20.28], [-2.37, 4.63, 20.3], [-1.44, 2.9, 20.86], [-0.88, 0.07, 21.14], [-3.37, 4.49, 22.08], [-4.01, 1.65, 22.24], [-4.77, 5.6, 23.45], [-2.45, 2.76, 22.49], [-1.65, 1.25, 23.48], [-1.17, 3.91, 23.47], [-12.65, 3.61, 6.53], [-13.11, 0.8, 6.53], [-13.91, 4.87, 7.32], [-11.85, 2.05, 7.32], [-10.78, 0.37, 7.99], [-10.29, 3.18, 7.99], [-12.62, 1.88, 9.16], [-13.13, 4.7, 9.16], [-0.04, 3.05, 9.86], [-11.67, 0.24, 9.86], [-10.79, 4.24, 10.65], [-10.28, 1.42, 10.65], [-12.63, 0.15, 11.68], [-13.13, 2.97, 11.68], [0.0, 1.33, 12.47], [-11.71, 4.15, 12.47], [-10.78, 2.51, 13.26], [-10.29, 5.33, 13.26], [-12.63, 4.04, 14.29], [-13.13, 1.23, 14.29], [0.0, 5.22, 15.07], [-11.71, 2.41, 15.07], [-10.78, 0.77, 15.86], [-10.29, 3.59, 15.86], [-12.63, 2.3, 16.89], [-13.13, 5.12, 16.89], [0.0, 3.48, 17.68], [-11.71, 0.67, 17.68], [-10.78, 4.66, 18.47], [-10.29, 1.84, 18.47], [-12.64, 0.56, 19.5], [-13.14, 3.34, 19.54], [-0.01, 1.66, 20.33], [-11.79, 4.56, 20.29], [-10.82, 2.94, 21.0], [-10.36, 0.14, 20.99], [-12.63, 4.45, 22.27], [-13.16, 1.61, 22.3], [-0.07, 5.58, 23.27], [-11.65, 2.77, 22.8], [-10.55, 1.33, 23.57], [-10.21, 3.94, 23.57], [-1.96, 5.46, 49.43], [-3.84, 2.65, 49.1], [-0.09, 2.65, 49.1], [-5.47, 1.24, 48.09], [-5.47, 4.05, 48.08], [-0.09, 5.46, 47.04], [-3.83, 5.47, 47.04], [-1.96, 2.64, 46.44], [-5.47, 5.47, 44.37], [-0.32, 2.63, 43.77], [-3.6, 2.66, 43.77], [-1.96, 1.24, 42.78], [-1.96, 4.05, 42.77], [-3.6, 5.48, 41.78], [-0.32, 5.45, 41.78], [-5.47, 2.65, 41.18], [-1.96, 5.47, 39.1], [-3.83, 2.63, 38.51], [-0.09, 2.66, 38.51], [-5.47, 1.24, 37.52], [-5.47, 4.05, 37.51], [-0.09, 5.48, 36.52], [-3.83, 5.45, 36.51], [-1.96, 2.65, 35.92], [-5.47, 5.47, 33.84], [-0.32, 2.63, 33.24], [-3.6, 2.66, 33.25], [-1.96, 1.24, 32.25], [-1.96, 4.05, 32.24], [-3.6, 5.48, 31.25], [-0.32, 5.45, 31.25], [-5.47, 2.65, 30.66], [-1.97, 5.48, 28.55], [-3.87, 2.6, 27.96], [-0.13, 2.69, 28.05], [-5.54, 1.18, 26.93], [-5.52, 4.01, 26.92], [-14.02, 5.54, 25.75], [-3.95, 5.47, 25.71], [-1.88, 2.67, 25.62], [-8.98, 5.46, 49.43], [-10.86, 2.65, 49.1], [-7.11, 2.65, 49.1], [-12.5, 1.24, 48.09], [-12.5, 4.05, 48.08], [-7.11, 5.46, 47.04], [-10.86, 5.47, 47.04], [-8.98, 2.64, 46.44], [-12.49, 5.47, 44.37], [-7.34, 2.63, 43.77], [-10.62, 2.66, 43.77], [-8.98, 1.24, 42.78], [-8.98, 4.05, 42.77], [-10.62, 5.48, 41.78], [-7.34, 5.45, 41.78], [-12.49, 2.65, 41.18], [-8.98, 5.47, 39.1], [-10.85, 2.63, 38.51], [-7.11, 2.66, 38.51], [-12.49, 1.24, 37.52], [-12.49, 4.05, 37.51], [-7.11, 5.48, 36.52], [-10.86, 5.45, 36.51], [-8.98, 2.65, 35.92], [-12.49, 5.47, 33.84], [-7.34, 2.63, 33.24], [-10.62, 2.66, 33.25], [-8.98, 1.24, 32.25], [-8.98, 4.05, 32.24], [-10.62, 5.48, 31.25], [-7.34, 5.45, 31.25], [-12.49, 2.65, 30.66], [-8.98, 5.4, 28.63], [-10.88, 2.69, 27.95], [-7.09, 2.61, 27.98], [-12.49, 1.29, 26.96], [-12.5, 4.09, 26.95], [-7.21, 5.37, 26.08], [-10.88, 5.5, 26.15], [-8.96, 2.54, 25.44]], "largest_force_eV_per_A": 0.027}, "run_times": ["structure search with the learned potential PET-MAD and D3 (206 atoms): 619 s on 16 vCPUs (AMD EPYC).", "r²SCAN+rVV10 potentials and edges of a bulk crystal in our DFT code, 2 runs (6 to 8 atoms): 5 to 9 s each on 16 vCPUs (AMD EPYC, Intel Xeon).", "HSE06 band edges of a bulk crystal in our DFT code, 2 runs (6 to 8 atoms): 7 to 12 s each on 16 vCPUs (AMD EPYC).", "r²SCAN+rVV10 relaxation of a slab in our DFT code, 3 runs (80 to 206 atoms): 101 to 2,193 s each on 16 vCPUs (Intel Xeon).", "r²SCAN+rVV10 single point of a slab in our DFT code, 3 runs (80 to 206 atoms): 129 to 332 s each on 16 vCPUs (Intel Xeon)."]}